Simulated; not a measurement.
{"material": "P-3m1 BaMg₂P₂(0001) on R-3m YOF(0001)", "family": "junctions of semiconductors and insulators", "design": {"substrate": "YOF", "film": "BaMg2P2", "fit": 1}, "method": "One abrupt interface between two stoichiometric slabs in vacuum, at 0 K, with the film strained to the substrate. Indices are on the axes of each space group's standard setting. Each crystal was relaxed beforehand in r²SCAN+rVV10 in VASP. The learned potential PET-MAD ranked its faces and endings, and with D3 chose the arrangement, and but for magnetic metals and some other magnets set the film's thinning and inner displacements and each slab's far face, which DFT holds as they are. r²SCAN+rVV10 in our DFT code (PAW, 480 eV, dipole correction) relaxed up to 6 Å on each side of the interface, and the same atoms of each slab alone, for up to three pairs of endings. The values are those of the pair with the highest work of separation less the cost of its two cuts, which is the potential's less what the bare slabs gain in DFT. Band edges are those of the unstrained bulk crystals in HSE06, plus any spin–orbit shift from r²SCAN in VASP, lined up by the atoms' potentials in each slab's middle, and followed to the interface along any field there.", "check_against_measurements": {"summary": "The valence offsets were compared with published measurements on 103 pairs, whatever face was measured, and the conduction offsets on 40, many of them derived from measured gaps. They were 0.91 and 0.93 eV off (root mean square). Half of the valence offsets were within 0.38 eV, but 19 missed by over 1 eV, and the worst by 3.9 eV. Sorted afterwards, those with a face that is said to be made neutral by a partly filled plane, or with a warning of a field, did no better than predicting no change, and those with a gap of over 6 eV were about 1.2 eV off. The work and the dipole are unchecked. About a fifth of the library was added after this comparison: most of its magnets, ordered alloys and semimetals, every crystal of over 24 atoms, and those with Pr, Nd or a noble gas.", "properties": {"valence offset": {"bar": "missed, with a mean error in a change of 0.92 eV, against a bar of 0.35 and 1.76 for predicting no change", "least_change_taken_as_resolved": "0.95 eV"}, "conduction offset": {"bar": "missed, with a mean error in a change of 0.70 eV, against a bar of 0.35 and 1.42 for predicting no change", "least_change_taken_as_resolved": "0.95 eV"}}}, "known_limit": "Our DFT code often warns that a k-mesh, which is shifted off Γ, lacks the crystal's symmetry. For 107 bulk crystals with that warning, the HSE06 gaps were within 0.1 eV of VASP's. Its effect on the slabs is untested.", "warnings": ["Nothing tests how far the two crystals would react in time, or whether this interface could be grown. Other faces, endings or oxygen contents can give very different values."], "substrate": {"formula": "YOF", "space_group": "R-3m", "lattice_lengths_A": [3.786, 3.786, 18.832], "face": "(0001)", "cells_in_the_ending": 1, "outer_planes_before_relaxing": "F, Y at 1.0 Å, O at 1.6 Å", "on_the_relaxed_bare_face": "each element's outermost atom lies at a depth of 0.0 Å for F, 1.1 Å for Y and 1.6 Å for O", "hse06_gap_eV": 6.66, "r2scan_rvv10_gap_without_spin_orbit_coupling_eV": 5.47, "spin_orbit_coupling_included": true, "bare_ionisation_energy_eV": 7.53, "bare_electron_affinity_eV": 0.87}, "film": {"formula": "BaMg2P2", "space_group": "P-3m1", "lattice_lengths_A": [4.35, 4.35, 7.578], "face": "(0001)", "cells_in_the_ending": 1, "outer_planes_before_relaxing": "Mg, P at 0.8 Å, Ba at 2.9 Å", "on_the_relaxed_bare_face": "each element's outermost atom lies at a depth of 0.0 Å for Mg, 0.6 Å for P and 2.7 Å for Ba", "note": "The lattice lengths are the unstrained crystal's, and the bare levels the strained film's.", "hse06_gap_eV": 1.76, "r2scan_rvv10_gap_without_spin_orbit_coupling_eV": 1.44, "spin_orbit_coupling_included": true, "bare_ionisation_energy_eV": 4.43, "bare_electron_affinity_eV": 2.67}, "fit": "3 cells of BaMg₂P₂(0001) on 4 of YOF(0001), with [01-10] along [1-210], in 49.7 Å² and 117 atoms; the film is strained by +0.5% and +0.5% in the plane and −0.2% along its normal", "values": {"valence_offset_eV": 4.17, "conduction_offset_eV": -0.73, "work_of_separation_J_per_m2": 0.46, "shortest_distance_across_A": 2.1, "interface_dipole_eV": 1.07, "alignment": "straddling (type I), with the lower conduction edge in BaMg₂P₂ and the higher valence edge in BaMg₂P₂"}, "standard_errors": {}, "definitions": {"valence_offset_eV": "The film's valence edge less the substrate's.", "conduction_offset_eV": "The film's conduction edge less the substrate's.", "work_of_separation_J_per_m2": "The energy to part the interface into two relaxed slabs, with the film still strained.", "shortest_distance_across_A": "The shortest distance between an atom of the substrate and one of the film.", "interface_dipole_eV": "How far joining raises the film's levels against the substrate's, from where a common vacuum level puts them."}, "search": ["the learned potential PET-MAD, with D3's dispersion, relaxed 32 placings, and has a work of separation of 0.74 J/m² for this one", "YOF ends, before relaxing and in one cell of its face, in F, Y at 1.0 Å, O at 1.6 Å", "BaMg₂P₂ ends, before relaxing and in one cell of its face, in Mg, P at 0.8 Å, Ba at 2.9 Å"], "other_endings": [], "bonding": "shortest distance across 2.10 Å (Mg–F, the film's atom first); contacts within 1.17 times their covalent radii and 0.7 Å of both atoms' shortest: Mg–F 6.0 per nm² at 2.10–2.11 Å", "structure": {"cell_A": [[7.572, 0.0, 0.0], [-3.786, 6.558, 0.0], [0.0, 0.0, 53.76]], "symbols": "F Y O O Y F F Y O O Y F F Y O O Y F F Y O O Y F F Y O O Y F F Y O O Y F F Y O O Y F F Y O O Y F F Y O O Y F F Y O O Y F F Y O O Y F F Y O O Y F Mg P Ba P Mg Mg P Ba P Mg Mg P Ba P Mg Mg P Ba P Mg Mg P Ba P Mg Mg P Ba P Mg Mg P Ba P Mg Mg P Ba P Mg Mg P Ba P Mg", "substrate_atoms": 72, "positions_from_the_learned_potential_A": [[1.9, 1.1, 6.73], [0.0, 2.19, 7.79], [0.0, 0.0, 8.36], [0.0, 2.19, 10.05], [5.68, 3.28, 10.61], [1.89, 1.09, 11.67], [1.89, 3.28, 13.02], [1.89, 1.09, 14.07], [0.0, 2.19, 14.63], [1.89, 1.09, 16.34], [0.0, 2.19, 16.9], [0.0, 0.0, 17.95], [0.0, 2.18, 19.35], [-1.9, 3.3, 20.34], [1.9, 1.06, 20.94], [1.82, 3.24, 22.62], [1.94, 1.09, 23.16], [-0.45, 2.3, 24.51], [0.0, 4.38, 6.73], [-1.89, 5.46, 7.79], [-1.89, 3.28, 8.36], [-1.89, 5.47, 10.05], [7.57, 0.0, 10.61], [0.0, 4.37, 11.67], [-0.0, 6.56, 13.02], [0.0, 4.37, 14.07], [-1.89, 5.46, 14.63], [-0.0, 4.37, 16.34], [-1.89, 5.46, 16.9], [-1.89, 3.28, 17.95], [-1.9, 5.46, 19.35], [3.78, 6.56, 20.37], [-0.0, 4.37, 20.92], [0.07, 6.52, 22.62], [-0.0, 4.37, 23.18], [-1.56, 5.8, 24.51], [5.68, 1.1, 6.73], [3.79, 2.19, 7.79], [3.79, 0.0, 8.36], [3.79, 2.19, 10.05], [1.89, 3.28, 10.61], [5.68, 1.09, 11.67], [5.68, 3.28, 13.02], [5.68, 1.09, 14.07], [3.79, 2.19, 14.63], [5.68, 1.09, 16.34], [3.79, 2.19, 16.9], [3.79, 0.0, 17.95], [3.78, 2.19, 19.35], [1.87, 3.27, 20.33], [5.7, 1.12, 20.94], [-1.9, 3.36, 22.63], [5.65, 1.14, 23.16], [3.78, 2.18, 24.16], [3.79, 4.38, 6.73], [1.89, 5.46, 7.79], [1.89, 3.28, 8.36], [1.89, 5.47, 10.05], [3.79, 0.0, 10.61], [3.79, 4.37, 11.67], [3.79, 6.56, 13.02], [3.79, 4.37, 14.07], [1.89, 5.46, 14.63], [3.79, 4.37, 16.34], [1.89, 5.46, 16.9], [1.89, 3.28, 17.95], [1.89, 5.48, 19.35], [0.02, 6.55, 20.33], [3.75, 4.38, 20.94], [3.78, 6.56, 22.75], [3.75, 4.32, 23.16], [2.01, 5.02, 24.51], [5.04, 4.38, 47.03], [-1.26, 2.19, 46.48], [0.0, 4.38, 44.32], [-2.52, 4.38, 42.24], [-1.26, 2.19, 41.48], [-2.52, 4.38, 39.63], [-1.26, 2.19, 38.87], [0.0, 4.38, 36.77], [-2.52, 4.38, 34.68], [-1.26, 2.19, 33.92], [-2.52, 4.38, 32.07], [-1.26, 2.19, 31.31], [0.0, 4.38, 29.17], [5.0, 4.33, 27.12], [-1.14, 2.24, 26.43], [5.04, 0.0, 47.03], [2.52, 4.38, 46.48], [0.0, 0.01, 44.32], [5.05, 0.01, 42.24], [2.53, 4.38, 41.48], [5.05, 0.01, 39.63], [2.53, 4.38, 38.87], [0.0, 0.01, 36.77], [5.05, 0.01, 34.68], [2.53, 4.38, 33.92], [5.05, 0.01, 32.07], [2.53, 4.38, 31.31], [0.0, 0.01, 29.15], [5.04, 0.08, 27.12], [2.43, 4.45, 26.43], [1.26, 2.19, 47.03], [2.52, 0.0, 46.48], [3.79, 2.19, 44.32], [1.27, 2.19, 42.24], [2.53, 0.01, 41.48], [1.27, 2.19, 39.63], [2.53, 0.01, 38.87], [3.79, 2.19, 36.77], [1.27, 2.19, 34.68], [2.53, 0.01, 33.92], [1.27, 2.19, 32.07], [2.53, 0.01, 31.31], [3.79, 2.19, 29.17], [1.33, 2.17, 27.12], [-1.27, 6.44, 26.43]], "relaxed_positions_A": [[1.9, 1.1, 6.73], [0.0, 2.19, 7.79], [0.0, 0.0, 8.36], [0.0, 2.19, 10.05], [5.68, 3.28, 10.61], [1.89, 1.09, 11.67], [1.89, 3.28, 13.02], [1.89, 1.09, 14.07], [0.0, 2.19, 14.63], [1.89, 1.09, 16.34], [0.0, 2.19, 16.9], [0.0, 0.0, 17.95], [0.01, 2.17, 19.31], [-1.89, 3.3, 20.35], [1.91, 1.07, 20.93], [1.82, 3.24, 22.59], [1.94, 1.1, 23.18], [-0.41, 2.3, 24.4], [0.0, 4.38, 6.73], [-1.89, 5.46, 7.79], [-1.89, 3.28, 8.36], [-1.89, 5.47, 10.05], [7.57, 0.0, 10.61], [0.0, 4.37, 11.67], [0.0, 6.56, 13.02], [0.0, 4.37, 14.07], [-1.89, 5.46, 14.63], [0.0, 4.37, 16.34], [-1.89, 5.46, 16.9], [-1.89, 3.28, 17.95], [-1.91, 5.47, 19.31], [3.79, 6.56, 20.39], [-0.0, 4.37, 20.89], [0.07, 6.52, 22.59], [-0.0, 4.37, 23.2], [-1.58, 5.77, 24.41], [5.68, 1.1, 6.73], [3.79, 2.19, 7.79], [3.79, 0.0, 8.36], [3.79, 2.19, 10.05], [1.89, 3.28, 10.61], [5.68, 1.09, 11.67], [5.68, 3.28, 13.02], [5.68, 1.09, 14.07], [3.79, 2.19, 14.63], [5.68, 1.09, 16.34], [3.79, 2.19, 16.9], [3.79, 0.0, 17.95], [3.79, 2.19, 19.31], [1.87, 3.27, 20.35], [5.7, 1.12, 20.93], [-1.89, 3.36, 22.59], [5.65, 1.13, 23.18], [3.79, 2.19, 24.06], [3.79, 4.38, 6.73], [1.89, 5.46, 7.79], [1.89, 3.28, 8.36], [1.89, 5.47, 10.05], [3.79, 0.0, 10.61], [3.79, 4.37, 11.67], [3.79, 6.56, 13.02], [3.79, 4.37, 14.07], [1.89, 5.46, 14.63], [3.79, 4.37, 16.34], [1.89, 5.46, 16.9], [1.89, 3.28, 17.95], [1.9, 5.48, 19.31], [0.02, 6.55, 20.35], [3.76, 4.37, 20.93], [3.79, 6.56, 22.7], [3.77, 4.33, 23.18], [2.0, 5.05, 24.4], [5.04, 4.37, 46.94], [-1.26, 2.19, 46.39], [0.0, 4.38, 44.22], [-2.52, 4.37, 42.15], [-1.26, 2.19, 41.39], [-2.52, 4.37, 39.54], [-1.26, 2.19, 38.78], [0.0, 4.37, 36.68], [-2.52, 4.37, 34.59], [-1.26, 2.19, 33.83], [-2.52, 4.37, 31.98], [-1.26, 2.19, 31.22], [0.0, 4.37, 29.13], [4.98, 4.32, 26.97], [-1.14, 2.23, 26.38], [5.04, 0.0, 46.94], [2.52, 4.37, 46.39], [0.0, 0.0, 44.22], [5.05, 0.0, 42.15], [2.53, 4.37, 41.39], [5.05, 0.0, 39.54], [2.53, 4.37, 38.78], [0.0, 0.0, 36.68], [5.05, 0.0, 34.59], [2.53, 4.37, 33.83], [5.05, 0.0, 31.98], [2.53, 4.37, 31.22], [0.0, 0.0, 29.11], [5.03, 0.09, 26.97], [2.42, 4.46, 26.38], [1.26, 2.19, 46.94], [2.52, 0.0, 46.39], [3.79, 2.19, 44.22], [1.26, 2.19, 42.15], [2.53, 0.0, 41.39], [1.26, 2.19, 39.54], [2.53, 0.0, 38.78], [3.79, 2.19, 36.68], [1.26, 2.19, 34.59], [2.53, 0.0, 33.83], [1.26, 2.19, 31.98], [2.53, 0.0, 31.22], [3.79, 2.19, 29.12], [1.35, 2.16, 26.97], [-1.28, 6.43, 26.38]], "largest_force_eV_per_A": 0.015}, "run_times": ["structure search with the learned potential PET-MAD and D3 (117 atoms): 236 s on 16 vCPUs (AMD EPYC).", "r²SCAN+rVV10 potentials and edges of a bulk crystal in our DFT code, 2 runs (5 to 6 atoms): 4 to 11 s each on 16 vCPUs (AMD EPYC).", "HSE06 band edges of a bulk crystal in our DFT code, 2 runs (5 to 6 atoms): 8 to 9 s each on 16 vCPUs (AMD EPYC).", "r²SCAN+rVV10 relaxation of a slab in our DFT code, 3 runs (45 to 117 atoms): 42 to 579 s each on 16 vCPUs (AMD EPYC, Intel Xeon).", "r²SCAN+rVV10 single point of a slab in our DFT code, 3 runs (45 to 117 atoms): 22 to 320 s each on 16 vCPUs (AMD EPYC, Intel Xeon)."]}